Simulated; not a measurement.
{"series": "Paramagnetic pairs with Si on a site of Ga in crystalline InGaZnO₄, with Ga and Zn ordered in rows, at the charge +1", "what_changes": "its partner (a small v is a vacancy)", "about": "These values are gathered from the members' own records, and the series may have further members that aren't given here. A pair of members is compared in the methods that have both. The methods disagree on it if two put it in opposite orders, each by more than any stated margin, and it's otherwise too close to tell if one is within that margin. Signs are counted likewise. A percentage is null where the mean size is within the margin. Agreement between methods doesn't show that they're right.", "quantities": [{"quantity": "the principal hyperfine coupling of ⁶⁹Ga, for the shell and along the axis where it's largest in HSE06, in MHz", "methods_and_checks": ["These are calculated by DFT in VASP, in HSE06, a dielectric-dependent PBE0, r²SCAN and PBEsol, all at HSE06's static structure, with no spin–orbit coupling. Even in the hybrids, a small isotropic part can be off by tens of per cent or more for that reason, as each record's tests on radicals show. Each cell has one k-point. For the same spin density a coupling goes as 1/S. Against measured couplings, HSE06's median error in size was 7% for nuclei other than transition-metal guests' own, which passed our check, and 39% for those, which missed it: d³ and d⁵ ions were too small, and the d⁷ and d⁸ ions of Co, Ni and Cu too large."], "members": [{"member": "F_i, S = 1/2", "note": "perhaps not the lowest state", "HSE06": -80.5, "DD-PBE0": -80.2, "r²SCAN": -76.7, "PBEsol": -62.3}, {"member": "Li_Zn, S = 1/2", "HSE06": -84.3, "DD-PBE0": -83.6, "r²SCAN": -81.9, "PBEsol": -71.9}, {"member": "N_O, S = 1/2", "note": "on site 3 of O's 4 kinds (2 Ga and 2 Zn at a mean 2.03 Å in the crystal)", "HSE06": -104.0, "DD-PBE0": -104.0, "r²SCAN": -107.0, "PBEsol": -91.8}, {"member": "Zn_Ga, S = 1/2", "HSE06": -73.2, "DD-PBE0": -72.5, "r²SCAN": -64.1, "PBEsol": -49.5}], "agreement": {"margin": 1.0, "all methods": {"on_each_member's_sign": {"agree": 4, "disagree": 0}, "on_each_pair's_order": {"agree": 6, "disagree": 0}}, "DD-PBE0 against HSE06": {"on_each_member's_sign": {"agree": 4, "disagree": 0}, "on_each_pair's_order": {"agree": 6, "disagree": 0}, "mean_difference": 0.425, "mean_absolute_difference_as_percent_of_the_mean_size": 0.5, "mean_absolute_difference_in_changes_between_members_as_percent_of_their_mean_size": 2.6}, "r²SCAN against HSE06": {"on_each_member's_sign": {"agree": 4, "disagree": 0}, "on_each_pair's_order": {"agree": 6, "disagree": 0}, "mean_difference": 3.07, "mean_absolute_difference_as_percent_of_the_mean_size": 5.4, "mean_absolute_difference_in_changes_between_members_as_percent_of_their_mean_size": 39.2}, "PBEsol against HSE06": {"on_each_member's_sign": {"agree": 4, "disagree": 0}, "on_each_pair's_order": {"agree": 6, "disagree": 0}, "mean_difference": 16.6, "mean_absolute_difference_as_percent_of_the_mean_size": 19.4, "mean_absolute_difference_in_changes_between_members_as_percent_of_their_mean_size": 41.9}}}, {"quantity": "the principal hyperfine coupling of ¹¹⁵In, for the shell and along the axis where it's largest in HSE06, in MHz", "methods_and_checks": ["These are calculated by DFT in VASP, in HSE06, a dielectric-dependent PBE0, r²SCAN and PBEsol, all at HSE06's static structure, with no spin–orbit coupling. Even in the hybrids, a small isotropic part can be off by tens of per cent or more for that reason, as each record's tests on radicals show. Each cell has one k-point. For the same spin density a coupling goes as 1/S. Against measured couplings, HSE06's median error in size was 7% for nuclei other than transition-metal guests' own, which passed our check, and 39% for those, which missed it: d³ and d⁵ ions were too small, and the d⁷ and d⁸ ions of Co, Ni and Cu too large."], "members": [{"member": "F_i, S = 1/2", "note": "perhaps not the lowest state", "HSE06": -10.5, "DD-PBE0": -10.3, "r²SCAN": -11.4, "PBEsol": -10.0}, {"member": "Li_Zn, S = 1/2", "HSE06": -15.9, "DD-PBE0": -15.4, "r²SCAN": -14.4, "PBEsol": -16.1}, {"member": "N_O, S = 1/2", "note": "on site 3 of O's 4 kinds (2 Ga and 2 Zn at a mean 2.03 Å in the crystal)", "HSE06": -14.2, "DD-PBE0": -13.9, "r²SCAN": -11.4, "PBEsol": -8.59}, {"member": "Zn_Ga, S = 1/2", "HSE06": -17.2, "DD-PBE0": -16.7, "r²SCAN": -29.3, "PBEsol": -25.9}], "agreement": {"margin": 1.0, "all methods": {"on_each_member's_sign": {"agree": 4, "disagree": 0}, "on_each_pair's_order": {"agree": 5, "disagree": 1}}, "DD-PBE0 against HSE06": {"on_each_member's_sign": {"agree": 4, "disagree": 0}, "on_each_pair's_order": {"agree": 6, "disagree": 0}, "mean_difference": 0.375, "mean_absolute_difference_as_percent_of_the_mean_size": 2.6, "mean_absolute_difference_in_changes_between_members_as_percent_of_their_mean_size": 5.0}, "r²SCAN against HSE06": {"on_each_member's_sign": {"agree": 4, "disagree": 0}, "on_each_pair's_order": {"agree": 5, "disagree": 0, "too_close_to_tell": 1}, "mean_difference": -2.18, "mean_absolute_difference_as_percent_of_the_mean_size": 29.9, "mean_absolute_difference_in_changes_between_members_as_percent_of_their_mean_size": 216.1}, "PBEsol against HSE06": {"on_each_member's_sign": {"agree": 4, "disagree": 0}, "on_each_pair's_order": {"agree": 5, "disagree": 1}, "mean_difference": -0.698, "mean_absolute_difference_as_percent_of_the_mean_size": 26.0, "mean_absolute_difference_in_changes_between_members_as_percent_of_their_mean_size": 200.1}}}, {"quantity": "the principal hyperfine coupling of ¹⁷O, for the shell and along the axis where it's largest in HSE06, in MHz", "methods_and_checks": ["These are calculated by DFT in VASP, in HSE06, a dielectric-dependent PBE0, r²SCAN and PBEsol, all at HSE06's static structure, with no spin–orbit coupling. Even in the hybrids, a small isotropic part can be off by tens of per cent or more for that reason, as each record's tests on radicals show. Each cell has one k-point. For the same spin density a coupling goes as 1/S. Against measured couplings, HSE06's median error in size was 7% for nuclei other than transition-metal guests' own, which passed our check, and 39% for those, which missed it: d³ and d⁵ ions were too small, and the d⁷ and d⁸ ions of Co, Ni and Cu too large."], "members": [{"member": "F_i, S = 1/2", "note": "perhaps not the lowest state", "HSE06": -244.0, "DD-PBE0": -243.0, "r²SCAN": -263.0, "PBEsol": -186.0}, {"member": "Li_Zn, S = 1/2", "HSE06": -306.0, "DD-PBE0": -306.0, "r²SCAN": -324.0, "PBEsol": -191.0}, {"member": "N_O, S = 1/2", "note": "on site 3 of O's 4 kinds (2 Ga and 2 Zn at a mean 2.03 Å in the crystal)", "HSE06": -52.2, "DD-PBE0": -52.1, "r²SCAN": -56.1, "PBEsol": -52.6}, {"member": "Zn_Ga, S = 1/2", "HSE06": -293.0, "DD-PBE0": -294.0, "r²SCAN": -253.0, "PBEsol": -147.0}], "agreement": {"margin": 1.0, "all methods": {"on_each_member's_sign": {"agree": 4, "disagree": 0}, "on_each_pair's_order": {"agree": 5, "disagree": 1}}, "DD-PBE0 against HSE06": {"on_each_member's_sign": {"agree": 4, "disagree": 0}, "on_each_pair's_order": {"agree": 6, "disagree": 0}, "mean_difference": 0.025, "mean_absolute_difference_as_percent_of_the_mean_size": 0.2, "mean_absolute_difference_in_changes_between_members_as_percent_of_their_mean_size": 0.8}, "r²SCAN against HSE06": {"on_each_member's_sign": {"agree": 4, "disagree": 0}, "on_each_pair's_order": {"agree": 5, "disagree": 1}, "mean_difference": -0.225, "mean_absolute_difference_as_percent_of_the_mean_size": 9.0, "mean_absolute_difference_in_changes_between_members_as_percent_of_their_mean_size": 23.6}, "PBEsol against HSE06": {"on_each_member's_sign": {"agree": 4, "disagree": 0}, "on_each_pair's_order": {"agree": 5, "disagree": 1}, "mean_difference": 79.7, "mean_absolute_difference_as_percent_of_the_mean_size": 35.7, "mean_absolute_difference_in_changes_between_members_as_percent_of_their_mean_size": 61.2}}}, {"quantity": "the principal hyperfine coupling of ⁶⁷Zn, for the shell and along the axis where it's largest in HSE06, in MHz", "methods_and_checks": ["These are calculated by DFT in VASP, in HSE06, a dielectric-dependent PBE0, r²SCAN and PBEsol, all at HSE06's static structure, with no spin–orbit coupling. Even in the hybrids, a small isotropic part can be off by tens of per cent or more for that reason, as each record's tests on radicals show. Each cell has one k-point. For the same spin density a coupling goes as 1/S. Against measured couplings, HSE06's median error in size was 7% for nuclei other than transition-metal guests' own, which passed our check, and 39% for those, which missed it: d³ and d⁵ ions were too small, and the d⁷ and d⁸ ions of Co, Ni and Cu too large."], "members": [{"member": "F_i, S = 1/2", "note": "perhaps not the lowest state", "HSE06": -25.4, "DD-PBE0": -25.3, "r²SCAN": -24.0, "PBEsol": -19.3}, {"member": "Li_Zn, S = 1/2", "HSE06": -15.2, "DD-PBE0": -15.1, "r²SCAN": -17.0, "PBEsol": -17.2}, {"member": "N_O, S = 1/2", "note": "on site 3 of O's 4 kinds (2 Ga and 2 Zn at a mean 2.03 Å in the crystal)", "HSE06": -22.3, "DD-PBE0": -22.2, "r²SCAN": -24.8, "PBEsol": -22.6}, {"member": "Zn_Ga, S = 1/2", "HSE06": -22.7, "DD-PBE0": -22.6, "r²SCAN": -25.9, "PBEsol": -18.3}], "agreement": {"margin": 1.0, "all methods": {"on_each_member's_sign": {"agree": 4, "disagree": 0}, "on_each_pair's_order": {"agree": 3, "disagree": 3}}, "DD-PBE0 against HSE06": {"on_each_member's_sign": {"agree": 4, "disagree": 0}, "on_each_pair's_order": {"agree": 5, "disagree": 0, "too_close_to_tell": 1}, "mean_difference": 0.1, "mean_absolute_difference_as_percent_of_the_mean_size": 0.5, "mean_absolute_difference_in_changes_between_members_as_percent_of_their_mean_size": 0.0}, "r²SCAN against HSE06": {"on_each_member's_sign": {"agree": 4, "disagree": 0}, "on_each_pair's_order": {"agree": 3, "disagree": 1, "too_close_to_tell": 2}, "mean_difference": -1.53, "mean_absolute_difference_as_percent_of_the_mean_size": 10.4, "mean_absolute_difference_in_changes_between_members_as_percent_of_their_mean_size": 46.8}, "PBEsol against HSE06": {"on_each_member's_sign": {"agree": 4, "disagree": 0}, "on_each_pair's_order": {"agree": 3, "disagree": 1, "too_close_to_tell": 2}, "mean_difference": 2.05, "mean_absolute_difference_as_percent_of_the_mean_size": 15.0, "mean_absolute_difference_in_changes_between_members_as_percent_of_their_mean_size": 93.5}}}]}